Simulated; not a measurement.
{"series": "Thermal ALD from Co(CH2CHCH2)(CO)3 and SiCl4 and then H2", "what_changes": "the film or its face", "about": "These values are gathered from the members' own records, and the series may have further members that aren't given here. A pair of members is compared in the methods that have both. The methods disagree on it if two put it in opposite orders, each by more than any stated margin, and it's otherwise too close to tell if one is within that margin. Signs are counted likewise. A percentage is null where the mean size is within the margin. Agreement between methods doesn't show that they're right.", "quantities": [{"quantity": "the lowest temperature at which the precursor by itself goes on depositing its metal, or a carbide, nitride, oxide or phosphide of it, in K", "methods_and_checks": ["Our own mean-field simulations of thermal ALD on one face of the film, every 25 °C from 50 to 650 °C, with rate constants from plane-wave DFT: rev-vdW-DF2's structures and vibrations, and each functional's single points. Doses are 10 Pa of the precursor for 2 s and 100 Pa of each co-reactant for 10 s. optB88-vdW is close kin to rev-vdW-DF2, and RPBE has no dispersion, which can give a molecule a false barrier to landing. The model has only the film's own surface and buries free carbon only where a quantity says so, so it can miss the decomposition that ends a real window. It assumes that by-products never return, so that an uphill cycle can run, that a dose of Si or B limits itself, and that just one layer of a compound film can react in a cycle, and mixes freely. It also assumes that H and a co-reactant's own species don't crowd the precursor's, though in DFT's layers they do. Many windows rest on that, so a note gives rev-vdW-DF2's value with shared crowding where it differs. Each cycle has its own list of steps, whose choice can change a carbon-bearing precursor's growth hundreds of times, and decide whether there is any. A full layer can jam, since a step's products need their whole size in it, which can give a false lack of growth. Growth can be very sensitive to those sizes: making one residue 7% smaller cut one cycle's a hundredfold, and giving fragments that differ only in H their own sizes, in place of one, moved some onsets by over 200 K, in several functionals alike. Growth counts as the film's where it's near its composition, the precursor doesn't go on depositing with its residues, and no one foreign solid stays favoured, with over one atom a nm² of its foreign elements on the face, through all the doses (in unlimited growth, the precursor's) of the last cycle, or of most of the last ones where they swing. One usually is after some dose, so a real film may be impure. Growth doesn't count as self-limited where a longer dose of the precursor, or of a co-reactant with Al or Zn, was found to raise the deposit steeply, to several layers. All four functionals put every checked deposition from a halide, a carbonyl or RuO4 too far uphill, by about half of its enthalpy's mean size, so a lack of growth, or etching, may be false even where they agree. This model missed our pass mark against published processes (70% of each outcome right, and temperatures within 50 K, better than guessing their median and 75% in order). So did an earlier version, whose cases guided its changes. It ran at its own doses, on flat faces, and is fitted to no case, but wasn't built blind to any. Growth counted, self-limited or not, at any temperature that the paper tried, unless one foreign solid stayed favoured. The figures are rev-vdW-DF2's. Its new cases are too few for a pass. Of 6 processes that grew the metal, it grew it in 3, but all of those are just old cases with one more dose. In 6 that grew an oxide or a nitride, it grew no metal, but nothing else either. For 7 precursors, its temperatures of decomposition were a mean 219 K from the published ones (42% of the absolute temperature; +162 K with its sign), or 120 K (23%; +40 K) if their carbon can become graphite, against 85 K for guessing their median. Many of the published ones are only upper bounds, and one is disputed. On the old cases, which are no test of the changes, it grew the metal in 19 of the 24 that did (RPBE in 4, and rev-vdW-DF2 in 2 if every adsorbate crowds every other), and wrongly in 3 of the 11 that didn't. It was off by 78 K (16%; +58 K) in 18 lowest reported temperatures of growth, against 47 K for guessing, and by 267 K (50%; +255 K) in 8 of decomposition, or 126 K (24%; +37 K) with graphite, against 86 K. Temperatures outside 50 to 650 °C count as those ends, and without graphite 9 of the 15 precursors didn't decompose below 650 °C. Most of the processes that grew the metal burn the ligands of Ru, Rh or Ir, and none confirms the model's growth from a chloride, or of a silicide or an aluminide. The model also missed our pass mark on published processes for Co, Cu, Ni, Pt, W and four nitrides, with no silicide or aluminide among them. They were listed beforehand, but the model was then changed after runs on closely related cycles, and a few weren't calculated. In rev-vdW-DF2 it grew the metal in 13 of 15 that did (7 if every adsorbate crowds every other, and 4 in RPBE), though two of those were only a Cu precursor's own decomposition. The count stayed at 13 until more of nitrogen's steps were added, which made it 14, but that came after these results had been seen, so the gain is no test. It grew the metal in just 2 of 12 more that had been set aside as poorer tests. It grew a conducting nitride in 2 of 10 that did, and only from 450 °C. Of 28 that gave an oxide, another nitride or nothing, it wrongly grew the conductor in 11 (4 with that crowding), and nothing in 14. With O₂ or O₃ as the only co-reactant, all 12 processes of Co, Cu, Ni and W really gave oxides, but it gave the metal in 7. It was off by a mean 122 K (23% of the absolute temperature; +89 K with its sign) in 11 lowest reported temperatures of growth, most of all on the nitrides, against 79 K for guessing their median. In 11 temperatures of decomposition, many only bounds and none on Cu or Ni, it was off by 264 K (51%; +264 K), or 135 K (26%; +84 K) with graphite, against 66 K. Those figures count as 650 °C the 2 that didn't grow below that, and the 7 that didn't decompose (1 with graphite)."], "members": [{"member": "CoSi(100)", "note": "With shared crowding, 448 K. Any metal from the precursor by itself grows at this compound face's rates, though it would soon cover the face, so such growth may be false. The precursor's carbon has no sink in the model's main runs, so any that stays shuts the face, and limits the growth by assumption. A lack of deposition by the precursor alone, or a window's upper end, is therefore no sign that it's stable. In the other limit, if its carbon can also become graphite with no barrier, which may be too easy, the precursor alone first goes on depositing at 200 °C in rev-vdW-DF2. Only bare C atoms and chains become graphite, so any other fragments can jam the face, and delay that by over 100 K.", "rev-vdW-DF2": 548.0, "r²SCAN+rVV10": 673.0, "optB88-vdW": 473.0, "RPBE": 548.0}, {"member": "CoSi₂(110)", "note": "No temperature can be given in rev-vdW-DF2, r²SCAN+rVV10, optB88-vdW and RPBE. With shared crowding, 773 K. The precursor's carbon has no sink in the model's main runs, so any that stays shuts the face, and limits the growth by assumption. A lack of deposition by the precursor alone, or a window's upper end, is therefore no sign that it's stable. In the other limit, if its carbon can also become graphite with no barrier, which may be too easy, the precursor alone first goes on depositing at 475 °C in rev-vdW-DF2. Only bare C atoms and chains become graphite, so any other fragments can jam the face, and delay that by over 100 K."}, {"member": "CoSi₂(111)", "note": "No temperature can be given in RPBE. With shared crowding, 548 K. Any metal from the precursor by itself grows at this compound face's rates, though it would soon cover the face, so such growth may be false. The precursor's carbon has no sink in the model's main runs, so any that stays shuts the face, and limits the growth by assumption. A lack of deposition by the precursor alone, or a window's upper end, is therefore no sign that it's stable. In the other limit, if its carbon can also become graphite with no barrier, which may be too easy, the precursor alone first goes on depositing at 250 °C in rev-vdW-DF2. Only bare C atoms and chains become graphite, so any other fragments can jam the face, and delay that by over 100 K.", "rev-vdW-DF2": 523.0, "optB88-vdW": 573.0}]}, {"quantity": "the lowest temperature at which one dose of the precursor by itself leaves a C atom a nm² in broken ligands, in K", "methods_and_checks": ["Our own mean-field simulations of thermal ALD on one face of the film, every 25 °C from 50 to 650 °C, with rate constants from plane-wave DFT: rev-vdW-DF2's structures and vibrations, and each functional's single points. Doses are 10 Pa of the precursor for 2 s and 100 Pa of each co-reactant for 10 s. optB88-vdW is close kin to rev-vdW-DF2, and RPBE has no dispersion, which can give a molecule a false barrier to landing. The model has only the film's own surface and buries free carbon only where a quantity says so, so it can miss the decomposition that ends a real window. It assumes that by-products never return, so that an uphill cycle can run, that a dose of Si or B limits itself, and that just one layer of a compound film can react in a cycle, and mixes freely. It also assumes that H and a co-reactant's own species don't crowd the precursor's, though in DFT's layers they do. Many windows rest on that, so a note gives rev-vdW-DF2's value with shared crowding where it differs. Each cycle has its own list of steps, whose choice can change a carbon-bearing precursor's growth hundreds of times, and decide whether there is any. A full layer can jam, since a step's products need their whole size in it, which can give a false lack of growth. Growth can be very sensitive to those sizes: making one residue 7% smaller cut one cycle's a hundredfold, and giving fragments that differ only in H their own sizes, in place of one, moved some onsets by over 200 K, in several functionals alike. Growth counts as the film's where it's near its composition, the precursor doesn't go on depositing with its residues, and no one foreign solid stays favoured, with over one atom a nm² of its foreign elements on the face, through all the doses (in unlimited growth, the precursor's) of the last cycle, or of most of the last ones where they swing. One usually is after some dose, so a real film may be impure. Growth doesn't count as self-limited where a longer dose of the precursor, or of a co-reactant with Al or Zn, was found to raise the deposit steeply, to several layers. All four functionals put every checked deposition from a halide, a carbonyl or RuO4 too far uphill, by about half of its enthalpy's mean size, so a lack of growth, or etching, may be false even where they agree. This model missed our pass mark against published processes (70% of each outcome right, and temperatures within 50 K, better than guessing their median and 75% in order). So did an earlier version, whose cases guided its changes. It ran at its own doses, on flat faces, and is fitted to no case, but wasn't built blind to any. Growth counted, self-limited or not, at any temperature that the paper tried, unless one foreign solid stayed favoured. The figures are rev-vdW-DF2's. Its new cases are too few for a pass. Of 6 processes that grew the metal, it grew it in 3, but all of those are just old cases with one more dose. In 6 that grew an oxide or a nitride, it grew no metal, but nothing else either. For 7 precursors, its temperatures of decomposition were a mean 219 K from the published ones (42% of the absolute temperature; +162 K with its sign), or 120 K (23%; +40 K) if their carbon can become graphite, against 85 K for guessing their median. Many of the published ones are only upper bounds, and one is disputed. On the old cases, which are no test of the changes, it grew the metal in 19 of the 24 that did (RPBE in 4, and rev-vdW-DF2 in 2 if every adsorbate crowds every other), and wrongly in 3 of the 11 that didn't. It was off by 78 K (16%; +58 K) in 18 lowest reported temperatures of growth, against 47 K for guessing, and by 267 K (50%; +255 K) in 8 of decomposition, or 126 K (24%; +37 K) with graphite, against 86 K. Temperatures outside 50 to 650 °C count as those ends, and without graphite 9 of the 15 precursors didn't decompose below 650 °C. Most of the processes that grew the metal burn the ligands of Ru, Rh or Ir, and none confirms the model's growth from a chloride, or of a silicide or an aluminide. The model also missed our pass mark on published processes for Co, Cu, Ni, Pt, W and four nitrides, with no silicide or aluminide among them. They were listed beforehand, but the model was then changed after runs on closely related cycles, and a few weren't calculated. In rev-vdW-DF2 it grew the metal in 13 of 15 that did (7 if every adsorbate crowds every other, and 4 in RPBE), though two of those were only a Cu precursor's own decomposition. The count stayed at 13 until more of nitrogen's steps were added, which made it 14, but that came after these results had been seen, so the gain is no test. It grew the metal in just 2 of 12 more that had been set aside as poorer tests. It grew a conducting nitride in 2 of 10 that did, and only from 450 °C. Of 28 that gave an oxide, another nitride or nothing, it wrongly grew the conductor in 11 (4 with that crowding), and nothing in 14. With O₂ or O₃ as the only co-reactant, all 12 processes of Co, Cu, Ni and W really gave oxides, but it gave the metal in 7. It was off by a mean 122 K (23% of the absolute temperature; +89 K with its sign) in 11 lowest reported temperatures of growth, most of all on the nitrides, against 79 K for guessing their median. In 11 temperatures of decomposition, many only bounds and none on Cu or Ni, it was off by 264 K (51%; +264 K), or 135 K (26%; +84 K) with graphite, against 66 K. Those figures count as 650 °C the 2 that didn't grow below that, and the 7 that didn't decompose (1 with graphite)."], "members": [{"member": "CoSi(100)", "note": "With shared crowding, 423 K. Any metal from the precursor by itself grows at this compound face's rates, though it would soon cover the face, so such growth may be false. The precursor's carbon has no sink in the model's main runs, so any that stays shuts the face, and limits the growth by assumption. A lack of deposition by the precursor alone, or a window's upper end, is therefore no sign that it's stable. In the other limit, if its carbon can also become graphite with no barrier, which may be too easy, the precursor alone first goes on depositing at 200 °C in rev-vdW-DF2. Only bare C atoms and chains become graphite, so any other fragments can jam the face, and delay that by over 100 K.", "rev-vdW-DF2": 398.0, "r²SCAN+rVV10": 423.0, "optB88-vdW": 398.0, "RPBE": 398.0}, {"member": "CoSi₂(110)", "note": "None up to 923 K in RPBE. Perhaps lower in rev-vdW-DF2, r²SCAN+rVV10 and optB88-vdW. The precursor's carbon has no sink in the model's main runs, so any that stays shuts the face, and limits the growth by assumption. A lack of deposition by the precursor alone, or a window's upper end, is therefore no sign that it's stable. In the other limit, if its carbon can also become graphite with no barrier, which may be too easy, the precursor alone first goes on depositing at 475 °C in rev-vdW-DF2. Only bare C atoms and chains become graphite, so any other fragments can jam the face, and delay that by over 100 K.", "rev-vdW-DF2": 323.0, "r²SCAN+rVV10": 323.0, "optB88-vdW": 323.0}, {"member": "CoSi₂(111)", "note": "None up to 923 K in RPBE. Perhaps lower in rev-vdW-DF2, r²SCAN+rVV10 and optB88-vdW. Any metal from the precursor by itself grows at this compound face's rates, though it would soon cover the face, so such growth may be false. The precursor's carbon has no sink in the model's main runs, so any that stays shuts the face, and limits the growth by assumption. A lack of deposition by the precursor alone, or a window's upper end, is therefore no sign that it's stable. In the other limit, if its carbon can also become graphite with no barrier, which may be too easy, the precursor alone first goes on depositing at 250 °C in rev-vdW-DF2. Only bare C atoms and chains become graphite, so any other fragments can jam the face, and delay that by over 100 K.", "rev-vdW-DF2": 323.0, "r²SCAN+rVV10": 323.0, "optB88-vdW": 323.0}], "agreement": {"margin": 25.0, "all methods but RPBE": {"on_each_member's_sign": {"agree": 3, "disagree": 0}, "on_each_pair's_order": {"agree": 2, "disagree": 0, "too_close_to_tell": 1}}, "all methods": {"on_each_member's_sign": {"agree": 3, "disagree": 0}, "on_each_pair's_order": {"agree": 2, "disagree": 0, "too_close_to_tell": 1}}, "r²SCAN+rVV10 against rev-vdW-DF2": {"on_each_member's_sign": {"agree": 3, "disagree": 0}, "on_each_pair's_order": {"agree": 2, "disagree": 0, "too_close_to_tell": 1}, "mean_difference": 8.33, "mean_absolute_difference_as_percent_of_the_mean_size": 2.4, "mean_absolute_difference_in_changes_between_members_as_percent_of_their_mean_size": 33.3}, "optB88-vdW against rev-vdW-DF2": {"on_each_member's_sign": {"agree": 3, "disagree": 0}, "on_each_pair's_order": {"agree": 2, "disagree": 0, "too_close_to_tell": 1}, "mean_difference": 0.0, "mean_absolute_difference_as_percent_of_the_mean_size": 0.0, "mean_absolute_difference_in_changes_between_members_as_percent_of_their_mean_size": 0.0}}}, {"quantity": "the lowest temperature at which the precursor by itself goes on depositing if its carbon can also become graphite with no barrier, in K", "methods_and_checks": ["Our own mean-field simulations of thermal ALD on one face of the film, every 25 °C from 50 to 650 °C, with rate constants from plane-wave DFT: rev-vdW-DF2's structures and vibrations, and each functional's single points. Doses are 10 Pa of the precursor for 2 s and 100 Pa of each co-reactant for 10 s. optB88-vdW is close kin to rev-vdW-DF2, and RPBE has no dispersion, which can give a molecule a false barrier to landing. The model has only the film's own surface and buries free carbon only where a quantity says so, so it can miss the decomposition that ends a real window. It assumes that by-products never return, so that an uphill cycle can run, that a dose of Si or B limits itself, and that just one layer of a compound film can react in a cycle, and mixes freely. It also assumes that H and a co-reactant's own species don't crowd the precursor's, though in DFT's layers they do. Many windows rest on that, so a note gives rev-vdW-DF2's value with shared crowding where it differs. Each cycle has its own list of steps, whose choice can change a carbon-bearing precursor's growth hundreds of times, and decide whether there is any. A full layer can jam, since a step's products need their whole size in it, which can give a false lack of growth. Growth can be very sensitive to those sizes: making one residue 7% smaller cut one cycle's a hundredfold, and giving fragments that differ only in H their own sizes, in place of one, moved some onsets by over 200 K, in several functionals alike. Growth counts as the film's where it's near its composition, the precursor doesn't go on depositing with its residues, and no one foreign solid stays favoured, with over one atom a nm² of its foreign elements on the face, through all the doses (in unlimited growth, the precursor's) of the last cycle, or of most of the last ones where they swing. One usually is after some dose, so a real film may be impure. Growth doesn't count as self-limited where a longer dose of the precursor, or of a co-reactant with Al or Zn, was found to raise the deposit steeply, to several layers. All four functionals put every checked deposition from a halide, a carbonyl or RuO4 too far uphill, by about half of its enthalpy's mean size, so a lack of growth, or etching, may be false even where they agree. This model missed our pass mark against published processes (70% of each outcome right, and temperatures within 50 K, better than guessing their median and 75% in order). So did an earlier version, whose cases guided its changes. It ran at its own doses, on flat faces, and is fitted to no case, but wasn't built blind to any. Growth counted, self-limited or not, at any temperature that the paper tried, unless one foreign solid stayed favoured. The figures are rev-vdW-DF2's. Its new cases are too few for a pass. Of 6 processes that grew the metal, it grew it in 3, but all of those are just old cases with one more dose. In 6 that grew an oxide or a nitride, it grew no metal, but nothing else either. For 7 precursors, its temperatures of decomposition were a mean 219 K from the published ones (42% of the absolute temperature; +162 K with its sign), or 120 K (23%; +40 K) if their carbon can become graphite, against 85 K for guessing their median. Many of the published ones are only upper bounds, and one is disputed. On the old cases, which are no test of the changes, it grew the metal in 19 of the 24 that did (RPBE in 4, and rev-vdW-DF2 in 2 if every adsorbate crowds every other), and wrongly in 3 of the 11 that didn't. It was off by 78 K (16%; +58 K) in 18 lowest reported temperatures of growth, against 47 K for guessing, and by 267 K (50%; +255 K) in 8 of decomposition, or 126 K (24%; +37 K) with graphite, against 86 K. Temperatures outside 50 to 650 °C count as those ends, and without graphite 9 of the 15 precursors didn't decompose below 650 °C. Most of the processes that grew the metal burn the ligands of Ru, Rh or Ir, and none confirms the model's growth from a chloride, or of a silicide or an aluminide. The model also missed our pass mark on published processes for Co, Cu, Ni, Pt, W and four nitrides, with no silicide or aluminide among them. They were listed beforehand, but the model was then changed after runs on closely related cycles, and a few weren't calculated. In rev-vdW-DF2 it grew the metal in 13 of 15 that did (7 if every adsorbate crowds every other, and 4 in RPBE), though two of those were only a Cu precursor's own decomposition. The count stayed at 13 until more of nitrogen's steps were added, which made it 14, but that came after these results had been seen, so the gain is no test. It grew the metal in just 2 of 12 more that had been set aside as poorer tests. It grew a conducting nitride in 2 of 10 that did, and only from 450 °C. Of 28 that gave an oxide, another nitride or nothing, it wrongly grew the conductor in 11 (4 with that crowding), and nothing in 14. With O₂ or O₃ as the only co-reactant, all 12 processes of Co, Cu, Ni and W really gave oxides, but it gave the metal in 7. It was off by a mean 122 K (23% of the absolute temperature; +89 K with its sign) in 11 lowest reported temperatures of growth, most of all on the nitrides, against 79 K for guessing their median. In 11 temperatures of decomposition, many only bounds and none on Cu or Ni, it was off by 264 K (51%; +264 K), or 135 K (26%; +84 K) with graphite, against 66 K. Those figures count as 650 °C the 2 that didn't grow below that, and the 7 that didn't decompose (1 with graphite)."], "members": [{"member": "CoSi(100)", "note": "With shared crowding, 423 K. Any metal from the precursor by itself grows at this compound face's rates, though it would soon cover the face, so such growth may be false. The precursor's carbon has no sink in the model's main runs, so any that stays shuts the face, and limits the growth by assumption. A lack of deposition by the precursor alone, or a window's upper end, is therefore no sign that it's stable. In the other limit, if its carbon can also become graphite with no barrier, which may be too easy, the precursor alone first goes on depositing at 200 °C in rev-vdW-DF2. Only bare C atoms and chains become graphite, so any other fragments can jam the face, and delay that by over 100 K.", "rev-vdW-DF2": 473.0, "optB88-vdW": 473.0, "RPBE": 523.0}, {"member": "CoSi₂(110)", "note": "No temperature can be given in RPBE. With shared crowding, none. The precursor's carbon has no sink in the model's main runs, so any that stays shuts the face, and limits the growth by assumption. A lack of deposition by the precursor alone, or a window's upper end, is therefore no sign that it's stable. In the other limit, if its carbon can also become graphite with no barrier, which may be too easy, the precursor alone first goes on depositing at 475 °C in rev-vdW-DF2. Only bare C atoms and chains become graphite, so any other fragments can jam the face, and delay that by over 100 K.", "rev-vdW-DF2": 748.0, "r²SCAN+rVV10": 798.0, "optB88-vdW": 723.0}, {"member": "CoSi₂(111)", "note": "No temperature can be given in RPBE. With shared crowding, 548 K. Any metal from the precursor by itself grows at this compound face's rates, though it would soon cover the face, so such growth may be false. The precursor's carbon has no sink in the model's main runs, so any that stays shuts the face, and limits the growth by assumption. A lack of deposition by the precursor alone, or a window's upper end, is therefore no sign that it's stable. In the other limit, if its carbon can also become graphite with no barrier, which may be too easy, the precursor alone first goes on depositing at 250 °C in rev-vdW-DF2. Only bare C atoms and chains become graphite, so any other fragments can jam the face, and delay that by over 100 K.", "rev-vdW-DF2": 523.0, "optB88-vdW": 573.0}]}, {"quantity": "the width of the film's window of self-limited growth up to 400 °C, in K (25 for each temperature in it)", "methods_and_checks": ["Our own mean-field simulations of thermal ALD on one face of the film, every 25 °C from 50 to 650 °C, with rate constants from plane-wave DFT: rev-vdW-DF2's structures and vibrations, and each functional's single points. Doses are 10 Pa of the precursor for 2 s and 100 Pa of each co-reactant for 10 s. optB88-vdW is close kin to rev-vdW-DF2, and RPBE has no dispersion, which can give a molecule a false barrier to landing. The model has only the film's own surface and buries free carbon only where a quantity says so, so it can miss the decomposition that ends a real window. It assumes that by-products never return, so that an uphill cycle can run, that a dose of Si or B limits itself, and that just one layer of a compound film can react in a cycle, and mixes freely. It also assumes that H and a co-reactant's own species don't crowd the precursor's, though in DFT's layers they do. Many windows rest on that, so a note gives rev-vdW-DF2's value with shared crowding where it differs. Each cycle has its own list of steps, whose choice can change a carbon-bearing precursor's growth hundreds of times, and decide whether there is any. A full layer can jam, since a step's products need their whole size in it, which can give a false lack of growth. Growth can be very sensitive to those sizes: making one residue 7% smaller cut one cycle's a hundredfold, and giving fragments that differ only in H their own sizes, in place of one, moved some onsets by over 200 K, in several functionals alike. Growth counts as the film's where it's near its composition, the precursor doesn't go on depositing with its residues, and no one foreign solid stays favoured, with over one atom a nm² of its foreign elements on the face, through all the doses (in unlimited growth, the precursor's) of the last cycle, or of most of the last ones where they swing. One usually is after some dose, so a real film may be impure. Growth doesn't count as self-limited where a longer dose of the precursor, or of a co-reactant with Al or Zn, was found to raise the deposit steeply, to several layers. All four functionals put every checked deposition from a halide, a carbonyl or RuO4 too far uphill, by about half of its enthalpy's mean size, so a lack of growth, or etching, may be false even where they agree. This model missed our pass mark against published processes (70% of each outcome right, and temperatures within 50 K, better than guessing their median and 75% in order). So did an earlier version, whose cases guided its changes. It ran at its own doses, on flat faces, and is fitted to no case, but wasn't built blind to any. Growth counted, self-limited or not, at any temperature that the paper tried, unless one foreign solid stayed favoured. The figures are rev-vdW-DF2's. Its new cases are too few for a pass. Of 6 processes that grew the metal, it grew it in 3, but all of those are just old cases with one more dose. In 6 that grew an oxide or a nitride, it grew no metal, but nothing else either. For 7 precursors, its temperatures of decomposition were a mean 219 K from the published ones (42% of the absolute temperature; +162 K with its sign), or 120 K (23%; +40 K) if their carbon can become graphite, against 85 K for guessing their median. Many of the published ones are only upper bounds, and one is disputed. On the old cases, which are no test of the changes, it grew the metal in 19 of the 24 that did (RPBE in 4, and rev-vdW-DF2 in 2 if every adsorbate crowds every other), and wrongly in 3 of the 11 that didn't. It was off by 78 K (16%; +58 K) in 18 lowest reported temperatures of growth, against 47 K for guessing, and by 267 K (50%; +255 K) in 8 of decomposition, or 126 K (24%; +37 K) with graphite, against 86 K. Temperatures outside 50 to 650 °C count as those ends, and without graphite 9 of the 15 precursors didn't decompose below 650 °C. Most of the processes that grew the metal burn the ligands of Ru, Rh or Ir, and none confirms the model's growth from a chloride, or of a silicide or an aluminide. The model also missed our pass mark on published processes for Co, Cu, Ni, Pt, W and four nitrides, with no silicide or aluminide among them. They were listed beforehand, but the model was then changed after runs on closely related cycles, and a few weren't calculated. In rev-vdW-DF2 it grew the metal in 13 of 15 that did (7 if every adsorbate crowds every other, and 4 in RPBE), though two of those were only a Cu precursor's own decomposition. The count stayed at 13 until more of nitrogen's steps were added, which made it 14, but that came after these results had been seen, so the gain is no test. It grew the metal in just 2 of 12 more that had been set aside as poorer tests. It grew a conducting nitride in 2 of 10 that did, and only from 450 °C. Of 28 that gave an oxide, another nitride or nothing, it wrongly grew the conductor in 11 (4 with that crowding), and nothing in 14. With O₂ or O₃ as the only co-reactant, all 12 processes of Co, Cu, Ni and W really gave oxides, but it gave the metal in 7. It was off by a mean 122 K (23% of the absolute temperature; +89 K with its sign) in 11 lowest reported temperatures of growth, most of all on the nitrides, against 79 K for guessing their median. In 11 temperatures of decomposition, many only bounds and none on Cu or Ni, it was off by 264 K (51%; +264 K), or 135 K (26%; +84 K) with graphite, against 66 K. Those figures count as 650 °C the 2 that didn't grow below that, and the 7 that didn't decompose (1 with graphite)."], "members": [{"member": "CoSi(100)", "note": "At 525 °C in r²SCAN+rVV10 the deposit's ratio of Si to Co is over an eighth off 1, so some or all of it is another silicide or the metal, though it counts as CoSi. Any metal from the precursor by itself grows at this compound face's rates, though it would soon cover the face, so such growth may be false. The precursor's carbon has no sink in the model's main runs, so any that stays shuts the face, and limits the growth by assumption. A lack of deposition by the precursor alone, or a window's upper end, is therefore no sign that it's stable. In the other limit, if its carbon can also become graphite with no barrier, which may be too easy, the precursor alone first goes on depositing at 200 °C in rev-vdW-DF2. Only bare C atoms and chains become graphite, so any other fragments can jam the face, and delay that by over 100 K. Growth counts as self-limited at 375 to 650 °C in RPBE, though it's unlimited at a lower temperature. Only thresholds tell the two apart, so it may still rise in step with the dose.", "rev-vdW-DF2": 0.0, "r²SCAN+rVV10": 0.0, "optB88-vdW": 0.0, "RPBE": 0.0}, {"member": "CoSi₂(110)", "note": "The precursor's carbon has no sink in the model's main runs, so any that stays shuts the face, and limits the growth by assumption. A lack of deposition by the precursor alone, or a window's upper end, is therefore no sign that it's stable. In the other limit, if its carbon can also become graphite with no barrier, which may be too easy, the precursor alone first goes on depositing at 475 °C in rev-vdW-DF2. Only bare C atoms and chains become graphite, so any other fragments can jam the face, and delay that by over 100 K.", "rev-vdW-DF2": 0.0, "r²SCAN+rVV10": 0.0, "optB88-vdW": 0.0, "RPBE": 0.0}, {"member": "CoSi₂(111)", "note": "Any metal from the precursor by itself grows at this compound face's rates, though it would soon cover the face, so such growth may be false. The precursor's carbon has no sink in the model's main runs, so any that stays shuts the face, and limits the growth by assumption. A lack of deposition by the precursor alone, or a window's upper end, is therefore no sign that it's stable. In the other limit, if its carbon can also become graphite with no barrier, which may be too easy, the precursor alone first goes on depositing at 250 °C in rev-vdW-DF2. Only bare C atoms and chains become graphite, so any other fragments can jam the face, and delay that by over 100 K.", "rev-vdW-DF2": 0.0, "r²SCAN+rVV10": 0.0, "optB88-vdW": 0.0, "RPBE": 0.0}], "agreement": {"margin": 25.0, "all methods but RPBE": {"on_each_member's_sign": {"agree": 0, "disagree": 0, "too_close_to_tell": 3}, "on_each_pair's_order": {"agree": 0, "disagree": 0, "too_close_to_tell": 3}}, "all methods": {"on_each_member's_sign": {"agree": 0, "disagree": 0, "too_close_to_tell": 3}, "on_each_pair's_order": {"agree": 0, "disagree": 0, "too_close_to_tell": 3}}, "r²SCAN+rVV10 against rev-vdW-DF2": {"on_each_member's_sign": {"agree": 0, "disagree": 0, "too_close_to_tell": 3}, "on_each_pair's_order": {"agree": 0, "disagree": 0, "too_close_to_tell": 3}, "mean_difference": 0.0, "mean_absolute_difference_as_percent_of_the_mean_size": null, "mean_absolute_difference_in_changes_between_members_as_percent_of_their_mean_size": null}, "optB88-vdW against rev-vdW-DF2": {"on_each_member's_sign": {"agree": 0, "disagree": 0, "too_close_to_tell": 3}, "on_each_pair's_order": {"agree": 0, "disagree": 0, "too_close_to_tell": 3}, "mean_difference": 0.0, "mean_absolute_difference_as_percent_of_the_mean_size": null, "mean_absolute_difference_in_changes_between_members_as_percent_of_their_mean_size": null}, "RPBE against rev-vdW-DF2": {"on_each_member's_sign": {"agree": 0, "disagree": 0, "too_close_to_tell": 3}, "on_each_pair's_order": {"agree": 0, "disagree": 0, "too_close_to_tell": 3}, "mean_difference": 0.0, "mean_absolute_difference_as_percent_of_the_mean_size": null, "mean_absolute_difference_in_changes_between_members_as_percent_of_their_mean_size": null}}}]}